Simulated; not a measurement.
{"reaction": "Ni(CH2CHCH2)Cp + N2H4 → Ni(CH2CHCH2)(NH2NH) + CpH", "what": "Protolysis in the gas: the NH2NH of N2H4 takes the place of Cp on Ni, and that leaves with its H.", "abbreviations": {"CpH": "cyclopentadiene, C5H6", "Cp": "cyclopentadienyl, C5H5", "CH2CHCH2": "allyl"}, "about": "One reaction of two uncharged molecules in the gas. The first is a precursor for atomic layer or chemical vapour deposition, a fragment of one or the product of its earlier exchanges, and the other a co-reactant, etchant, by-product or radical that it may meet. Such reactions run where doses overlap, and are only analogues of those on a surface. The reaction was listed by rule, so the same pair may react faster in another way, and its molecules may never have been made. Each is taken as a monomer, though some, such as BH3 and many of Al's, dimerise. Formulas show which atoms are joined, and no multiple bonds.", "method": {"program": "PySCF 2.15.1, in Gaussian basis sets with density fitting. Elements beyond Kr have scalar-relativistic core potentials, and lighter ones no relativity.", "search": "The learned potential OrbMol-v2 searched each molecule's shapes, conformers and spins. It sought the path from random guesses with the bonds half made, and by drawing the free molecules together, and followed each saddle down on both sides. Isomers of one complex are taken to interconvert freely.", "structures": "The lowest few forms of each molecule and the lowest path's saddles were relaxed in ωB97X-D3(BJ), in def2-TZVP with def2-SVP on C and H. So were that path's intermediates, and the reactants' complex and the deepest one where the potential binds them by over 34 kJ/mol, in one whole spin. That functional also gave the harmonic vibrations (by finite differences), the dipoles, the Mayer bond orders and the Hirshfeld charges, whose free atoms are spherical, spin-restricted Hartree–Fock ones.", "energies": "Single points on those structures in def2-TZVPD, with no counterpoise correction. ωB97M-V is the main method, and each molecule has the spin that is lowest in it. Open shells are unrestricted, and so is a singlet saddle, pair's complex or molecule with a partly filled d shell, where ωB97X-D3(BJ) finds that lower. Those states were tested for stability only in that functional, from which the others start. The d⁰ molecules of Cr, Ru and Os were tested too, unless a doubt says otherwise, but are taken as open shells only where all four functionals prefer that by 8 kJ/mol or more, since exact exchange favours it. Other singlet molecules are restricted and untested. r²SCAN has no exact exchange, and usually puts barriers too low. Spin–orbit coupling is left out, but for the levels of free O, OH and halogen atoms, which are from separate first-order PBE0 runs in our DFT code.", "CCSD(T)": "On restricted Hartree–Fock orbitals with a frozen core, in def2-TZVPP, plus MP2's change on going to def2-QZVPP. It isn't extrapolated to a complete basis. Transition metals' outer s and p shells, and the d shells of Ga to Br and In to I, are correlated in these valence bases with no counterpoise correction, which overbinds their saddles and complexes (by up to 26 kJ/mol, or 39%, in a few tests in MP2).", "thermal_terms": "Ideal gases at 1 bar, of rigid rotors with unscaled harmonic vibrations, each in one conformer. The entropy of modes under about 100 cm⁻¹ is damped by Grimme's formula. All the methods share these terms.", "rates": "Transition-state theory from the free reactants over each saddle, with Eckart's tunnelling. That is in series with their meeting, as hard spheres 5 Å across, and with the products' parting, by detailed balance with such a meeting (or for a single product, with its falling apart at kT/h). They're forward rates, in the limit of high pressure, with any complex in a steady state. An error of 10 kJ/mol changes one eightfold at 300 °C. The shared entropies' error can be tenfold too, and isn't in the spread."}, "known_errors": ["Against measurements on small molecules, ωB97M-V missed three of our five marks. Its reaction enthalpies are off by 7 kJ/mol on average (8%) in 27 cases with no transition metal, which passed, and by 20 (24%) in 14 with one, which missed. Its 16 rates of abstraction are off threefold on average, which passed. Its 12 other rates are off twentyfold, and their changes between like cases by 106%, which missed. The worst are its only two of transition metals: Ti(NMe2)4 with NH3 is ten million times too slow, for no known reason, and Fe(CO)4 with H2, which changes spin, 20,000 times too fast. Its 20 activation energies are off by 7 kJ/mol (42%), which missed. In that order CCSD(T), which lacks that Ti case, is off by 6%, 16%, elevenfold, eightfold and 21%. Four more cases have no calculated rate. Nearly all the rates are of silanes and germanes, and none is of Mo, W, Ru, Rh or Ir, nor of an exchange between centres, a silylation, an addition to an oxo or a transfer of O.", "In 47 random cases with a rate, most of them small, a separate search from other random starts gave one over ten times higher in 1 (2%), by 300,000 times, and over ten times lower in 2.", "DFT refines only the potential's lowest saddle for a stage, unless that fails. "], "molecules": {"Ni(CH2CHCH2)Cp": {"spin": "singlet", "reacting_bonds": ["Ni–C 2.08 Å, order 0.43; summed over that group's 5 donor atoms, 1.74"], "charges_e": ["Ni +0.10"], "dipole_D": 0.98, "symmetry_number": 1}, "N2H4": {"spin": "singlet", "reacting_bonds": ["H–N 1.02 Å, order 0.99"], "dipole_D": 2.04, "symmetry_number": 2}, "Ni(CH2CHCH2)(NH2NH)": {"spin": "singlet", "reacting_bonds": ["Ni–N 1.85 Å, order 0.76; summed over that group's 2 donor atoms, 1.30"], "charges_e": ["Ni +0.09"], "dipole_D": 2.89, "symmetry_number": 1}, "CpH": {"spin": "singlet", "reacting_bonds": ["H–C 1.11 Å, order 0.92"], "dipole_D": 0.49, "symmetry_number": 2}}, "reaction_enthalpy_at_298_K_kJ_mol": {"ωB97M-V": 81.4, "PW6B95-D3(BJ)": 83.5, "PBE0-D3(BJ)": 79.2, "r²SCAN-D4": 80.1, "CCSD(T)": 102.9, "range": "23.7 kJ/mol, 28% of their mean size", "signs": "agree"}, "of_which_zero_point_kJ_mol": -1.9, "reaction_entropy_at_298_K_J_mol_K": 6.3, "ωB97M-V_reaction_free_energy_at_1_bar_kJ_mol": {"100 °C": 78.7, "200 °C": 77.5, "300 °C": 76.3, "400 °C": 75.0}, "paths": [{"whole_spin": "singlet", "tries": 232, "path": "The lowest found. A lower one may exist.", "stages": [{"saddle_between": "the reactants' complex and the products' complex, by descents on the potential, whose saddle is like this one", "imaginary_mode_cm-1": "584i", "enthalpy_over_the_free_reactants_at_298_K_kJ_mol": {"ωB97M-V": 107.4, "PW6B95-D3(BJ)": 110.0, "PBE0-D3(BJ)": 91.7, "r²SCAN-D4": 82.0, "range": "28.0 kJ/mol, 29% of their mean size", "signs": "agree"}, "of_which_zero_point_kJ_mol": -7.6, "entropy_at_298_K_J_mol_K": -163.4, "parting": ["Ni–C 2.24 Å, order 0.35; summed over that group's 5 donor atoms, 0.69", "H–N 1.61 Å, order 0.19"], "forming": ["Ni–N 1.88 Å, order 0.71; summed over that group's 2 donor atoms, 0.76", "H–C 1.21 Å, order 0.68"], "charge_on_the_first_reactants_atoms_e": 0.07, "structure_Å": "Ni 0.00 0.00 0.00; C -1.64 -0.93 -0.84; H -1.32 -1.97 -0.68; H -2.04 -0.70 -1.83; C -1.98 -0.12 0.25; H -2.54 0.81 0.08; C -1.28 -0.29 1.47; H -1.02 -1.30 1.81; H -1.41 0.44 2.27; C 1.80 -0.61 -1.41; H 1.68 -1.70 -1.35; C 0.92 0.28 -2.02; H 0.05 0.01 -2.61; C 1.55 1.60 -2.03; H 1.09 2.50 -2.44; C 2.78 1.50 -1.46; H 3.49 2.32 -1.30; C 2.96 0.14 -0.92; H 3.95 -0.33 -0.87; N 1.31 0.70 1.16; H 2.55 0.38 0.19; H 1.40 0.22 2.04; N 1.13 2.09 1.50; H 1.39 2.62 0.68; H 0.14 2.28 1.67"}]}], "rates": {"°C": [100, 200, 300, 400], "log10_rate_constant_cm3_per_molecule_and_s": {"ωB97M-V": [-29.9, -26.6, -24.4, -22.9], "PW6B95-D3(BJ)": [-30.3, -26.9, -24.7, -23.1], "PBE0-D3(BJ)": [-27.7, -24.9, -23.0, -21.6], "r²SCAN-D4": [-26.5, -23.9, -22.2, -20.9], "range": [3.8, 3.0, 2.5, 2.2]}, "ωB97M-V_log10_chance_per_collision": [-20.6, -17.3, -15.2, -13.6], "ωB97M-V_limited_at_300_°C_by": "a saddle", "ωB97M-V_tunnelling_factor_at_the_highest_saddle": [1.2, 1.1, 1.1, 1.1]}, "doubts": ["Some of these results are doubtful; see the notes after them."], "notes_on_the_results": {"doubts": ["CCSD(T) is unsure for Ni(CH2CHCH2)Cp, whose T1 diagnostic is 0.048.", "CCSD(T) is unsure for Ni(CH2CHCH2)(NH2NH), whose T1 diagnostic is 0.049."]}, "run_times": ["search over shapes, conformers and spins, with the learned potential OrbMol-v2, 4 runs (6 to 19 atoms): 16 to 191 s each on 4 vCPUs (AMD EPYC).", "ωB97X-D3(BJ) relaxations and vibrations, and single points in four functionals, in PySCF, 2 runs (14 to 19 atoms): 922 to 1,217 s each on 8 vCPUs (Intel Xeon).", "ωB97X-D3(BJ) relaxations and vibrations, and single points in four functionals, in PySCF, 2 runs (6 to 11 atoms): 35 to 154 s each on 4 vCPUs (AMD EPYC).", "search for a reaction's path, with the learned potential OrbMol-v2, 2 runs (25 atoms): 1,250 to 2,139 s each on 16 vCPUs (AMD EPYC, Intel Xeon).", "ωB97X-D3(BJ) saddle search and vibrations, and single points in four functionals, in PySCF (25 atoms): 3,172 s on 8 vCPUs (AMD EPYC).", "CCSD(T) in a triple-zeta basis, and MP2 in that and a quadruple-zeta one, in PySCF (19 atoms): 6,221 s on 32 vCPUs (AMD EPYC).", "CCSD(T) in a triple-zeta basis, and MP2 in that and a quadruple-zeta one, in PySCF (6 atoms): 22 s on 4 vCPUs (AMD EPYC).", "CCSD(T) in a triple-zeta basis, and MP2 in that and a quadruple-zeta one, in PySCF (14 atoms): 1,359 s on 16 vCPUs (AMD EPYC).", "CCSD(T) in a triple-zeta basis, and MP2 in that and a quadruple-zeta one, in PySCF (11 atoms): 295 s on 8 vCPUs (AMD EPYC)."]}